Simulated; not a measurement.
{"film": "amorphous In–Ga oxide (In:Ga = 1:2)", "defect": "an oxygen vacancy", "series": "Oxygen vacancies in amorphous In–Ga oxide (In:Ga = 1:2), from site to site", "method": "Plane-wave PAW DFT in our DFT code, at the one k-point (¼, ¼, ¼) and at the film's own fixed lattice. r²SCAN found the structures, with the middle of a smooth cutoff at 330 eV in the searches and then at 540 eV. HSE06, DD-PBE0 and HISS are single points at those structures, at 510 eV. DD-PBE0 has 1/ε∞ = 0.284 of exact exchange, by the film's calculated ε∞, and HISS is a double range-separated hybrid. An even number of electrons was relaxed without spin, and then tested for a lower magnetic state in r²SCAN, but in the hybrids only at saddles with a narrow gap. \"HSE06, relaxed\" is no single point, but has each structure converged again in HSE06. At each charge DFT relaxed starting structures about the site, and for a full shell that stayed there a learned potential proposed more. The lowest form at the site was taken, which needn't be the lowest in the cell. Where hops were searched, it then settled, step by step, into any lower minimum that it reaches with its electrons kept, either over less than 0.2 eV or, if that minimum is no hop away, by a way no higher than its lowest hop. Values are for the settled form unless they say otherwise. A vacancy lies at that O site of the perfect film which is left over when all O are matched to those by the least movement, so it can move while trapped electrons stay on some of the same metals. An ionised one often settles at another site, and its main level then includes that move. Annealing, which wasn't done, would let an ionised one find lower sites and the glass close up further about it, and so raise its levels. A hop moves an O or H by over 1.5 Å to another site, or changes what an H is bonded to. It keeps any trapped electrons at every minimum and saddle on its way, and in r²SCAN has a barrier back of at least 0.15 eV. Its barrier is r²SCAN's highest saddle over the start, with no zero-point energy or correction for images. Where it has several, those within 0.1 eV of that one were tested too, and some lower ones, as where its prefactor is large. Its rate adds the waiting time over any of them that lengthens the wait by a quarter or more in some method. An untested one may still be the slowest. A rate is along that one way, and counts no time in any minimum but the start. A hop's end may fall further. A single hop may be undone, so these aren't the activation energies of diffusion. Climbing-image nudged elastic bands (NEBs) ran towards the likeliest neighbouring minima. A saddle was sought at each hump, and any that converged was relaxed down both sides, until saddles, or NEBs with no hump, joined the two ends, or a few rounds had run. The lowest hops found are given, with each sort of end in turn. Rates are from harmonic transition-state theory with quantum modes and no thermal expansion, times Skodje and Truhlar's tunnelling factor for a parabolic barrier. A prefactor is one saddle's rate divided by exp(−barrier/kT), so it includes the zero-point energy, which the barrier leaves out. Every method's rate has r²SCAN's prefactor, in which any other mode within 15 cm⁻¹ of zero counts as 15. The modes are the whole cell's, at the lower cutoff. Structures and charges are r²SCAN's. In, Ga and Zn count as bonded to O within 2.65, 2.35 and 2.5 Å, and to H within 2.45, 2.2 and 2.25. A bond to O is broken or made if it passes that by 0.15 Å on both sides. Coordinates are in Å from the O, the vacant site, the H or the middle of two H.", "film's_making": "The film is modelled by 8 cubic, periodic and stoichiometric cells of 180 atoms, with no surface and no hydrogen of their own. A learned potential cooled each from a melt, at 10 K/ps from 1,900 to 700 K, at no pressure. r²SCAN relaxed the cells to zero pressure, though a cube keeps a shear stress of about 1 GPa, and aged them: it put a vacancy (neutral, and +2) or a proton at each O, or a hydride beside each metal atom, relaxed, undid that and relaxed again, and kept any form that was over 0.04 eV lower with no O–O or metal–metal bond. A wider search can still find lower ones. A sputtered or ALD film isn't made so, and its structure may differ.", "known_errors": "At 34 sites r²SCAN's search was repeated with twice the effort and another seed. Of their 50 lowest barriers, 37 stayed within 0.05 eV. The rest moved by a median of 24%, and three several-fold, mostly as the defect began in another form. At the full cutoff and with opposite finite differences, 12 hops' r²SCAN prefactors moved by 0.08 of a decade (root mean square; 20%), but the harmonic approximation itself wasn't tested. Converged again in cells eight times as large, in r²SCAN at the lower cutoff, 61 barriers moved by 0.10 eV (root mean square; 12% of their mean), and most where the defect rearranges the film widely. Nine more had saddles whose filled level lay over r²SCAN's conduction edge or within 0.3 eV of it, and at least four of those ionised. Even with their electrons kept at the defect, the nine fell by 25% on average (17% in HSE06 at those structures), and two by over 75%. At the same structures, 31 r²SCAN barriers differed in VASP by 0.05 eV (root mean square; 6%). Against the RPA at the same structures, 36 barriers of defects with H were on average 12% lower in r²SCAN, and 7 to 8% in HSE06 and DD-PBE0, while HISS's scattered by 12%. For 24 of bare vacancies, the root mean square difference was 5% in HSE06 and DD-PBE0, 10% in r²SCAN and 14% in HISS. ", "lab_check": "We found no measured barrier or rate that is known to be this defect's, so these values are unchecked. Models of films' anneals and transistors' drift that were built on like calculations have missed their tests against measurements.", "cell": {"atoms": "In24 Ga48 O108", "side_Å": 13.11, "film's_density_g/cm³": 5.82}, "site": "cell 7, site 89 (Ga3), an O that was chosen at random, apart from its cell's others", "charges": [{"charge": "+2", "start": {"vacant_O_site_in_the_perfect_film": {"its_metals_(and_how_many_O_each_has)": "Ga at 1.82 Å (4 O), Ga at 1.85 Å (5 O), Ga at 1.95 Å (5 O)", "Bader_charge_e": -1.33, "electron's_potential_energy_over_the_mean_at_O_eV": 0.04}}, "search": "12 relaxations at neighbouring places, 41 NEBs and 43 saddles", "hops": [{"hop": "the vacancy moves", "saddles_on_the_way": 1, "film's_change": {"furthest_move": "O by 1.83 Å", "move_over_0.5_Å": "9 O, 6 In and 2 Ga", "bonds_broken": "8 In–O and 2 Ga–O", "bonds_made": "5 In–O and 3 Ga–O"}, "saddle": {"its_unstable_mode_moves_most": "O", "moving_O's_metals": "In at 1.98 Å (5 O), In at 1.99 Å (5 O)", "atoms_within_3.5_Å_of_the_moving_O_xyz": "O 0.00 0.00 0.00; In 0.44 -1.87 -0.48; In 0.73 1.41 1.20; O -2.18 0.96 -1.56; O -0.75 -1.53 -2.36; O -2.66 -0.05 1.27; In -1.78 -1.82 1.67; O 2.14 0.10 2.18; O -0.58 3.00 0.18; Ga -1.12 0.16 -2.94; O 0.21 -2.41 2.04; O -1.28 -3.04 -0.17; Ga -3.38 0.09 -0.37; O 2.50 2.23 -0.74; Ga -1.84 2.73 -1.06; O -0.62 1.60 3.03", "imaginary_wavenumber_cm⁻¹": 110}, "end": {"metals_about_the_emptied_site": "In3"}, "end_over_the_start_eV": {"r²SCAN": -0.29, "HSE06": -0.24, "DD-PBE0": -0.22, "HISS": -0.17, "HSE06, relaxed": -0.26}, "barrier_eV": {"HISS": 0.8}, "barrier's_range_across_methods": {"eV": 0.23, "percent_of_their_mean": 34}, "zero-point_change_eV": -0.05, "rates": {"100 °C": {"prefactor_THz": 71.0, "log10_of_the_rate_per_second": {"r²SCAN": 6.1, "HSE06": 5.3, "DD-PBE0": 4.8, "HISS": 3.0, "HSE06, relaxed": 5.4}, "range_in_decades": 3.1}, "250 °C": {"prefactor_THz": 61.0, "log10_of_the_rate_per_second": {"r²SCAN": 8.2, "HSE06": 7.7, "DD-PBE0": 7.3, "HISS": 6.0, "HSE06, relaxed": 7.8}, "range_in_decades": 2.2}, "400 °C": {"prefactor_THz": 58.0, "log10_of_the_rate_per_second": {"r²SCAN": 9.4, "HSE06": 9.0, "DD-PBE0": 8.8, "HISS": 7.7, "HSE06, relaxed": 9.1}, "range_in_decades": 1.7}}}, {"hop": "the vacancy moves", "saddles_on_the_way": 1, "film's_change": {"furthest_move": "O by 2.46 Å", "move_over_0.5_Å": "12 O, 6 In and 5 Ga", "bonds_broken": "8 In–O and 4 Ga–O", "bonds_made": "7 In–O and 6 Ga–O"}, "saddle": {"its_unstable_mode_moves_most": "O", "moving_O's_metals": "Ga at 1.78 Å (4 O), In at 2.10 Å (6 O)", "atoms_within_3.5_Å_of_the_moving_O_xyz": "O 0.00 0.00 0.00; Ga 1.20 -0.87 0.98; In 0.28 0.04 -2.08; O -0.63 -2.17 -1.29; O 2.83 0.12 0.20; Ga -1.98 -2.11 0.07; Ga 2.20 1.91 -0.03; O -0.90 2.85 0.46; O 1.30 2.24 -1.60; O 1.59 -0.18 2.64; O -1.11 1.53 -2.46; O 1.24 -2.70 1.04; O -2.94 1.08 0.42; Ga -2.71 0.30 2.09; O 1.67 2.60 1.56", "imaginary_wavenumber_cm⁻¹": 93}, "end": {"metals_about_the_emptied_site": "In2Ga2"}, "end_over_the_start_eV": {"r²SCAN": -0.23, "HSE06": -0.14, "DD-PBE0": -0.11, "HISS": 0.0, "HSE06, relaxed": -0.15}, "barrier_eV": {"r²SCAN": 0.87, "HSE06": 0.95, "DD-PBE0": 0.98, "HISS": 1.07, "HSE06, relaxed": 0.93}, "barrier's_range_across_methods": {"eV": 0.2, "percent_of_their_mean": 21}, "zero-point_change_eV": -0.03, "rates": {"100 °C": {"prefactor_THz": 19.0, "log10_of_the_rate_per_second": {"r²SCAN": 1.6, "HSE06": 0.5, "DD-PBE0": 0.1, "HISS": -1.2, "HSE06, relaxed": 0.7}, "range_in_decades": 2.7}, "250 °C": {"prefactor_THz": 18.0, "log10_of_the_rate_per_second": {"r²SCAN": 4.9, "HSE06": 4.2, "DD-PBE0": 3.9, "HISS": 3.0, "HSE06, relaxed": 4.3}, "range_in_decades": 1.9}, "400 °C": {"prefactor_THz": 18.0, "log10_of_the_rate_per_second": {"r²SCAN": 6.8, "HSE06": 6.2, "DD-PBE0": 6.0, "HISS": 5.3, "HSE06, relaxed": 6.3}, "range_in_decades": 1.5}}}, {"hop": "the vacancy moves", "saddles_on_the_way": 1, "at_the_highest": "a rearrangement on the way", "film's_change": {"furthest_move": "O by 1.51 Å", "move_over_0.5_Å": "18 O, 6 In and 3 Ga", "bonds_broken": "8 In–O and 7 Ga–O", "bonds_made": "11 In–O and 4 Ga–O"}, "saddle": {"its_unstable_mode_moves_most": "O", "moving_O's_metals": "Ga at 1.80 Å (4 O), In at 2.14 Å (6 O)", "atoms_within_3.5_Å_of_the_moving_O_xyz": "O 0.00 0.00 0.00; Ga -0.13 0.10 -1.79; In -0.90 0.19 1.93; O 0.91 -1.43 -2.19; O -2.07 -1.48 1.59; Ga 1.68 -2.42 -0.70; In -1.30 -2.84 0.34; O -2.26 1.82 1.19; O 0.18 1.63 -2.71; O 2.46 -1.83 0.86; O 0.46 -1.12 3.02; O -0.01 2.04 2.58; O -1.61 -0.41 -2.89; In 3.05 1.32 -0.09", "imaginary_wavenumber_cm⁻¹": 87}, "end": {"metals_about_the_emptied_site": "InGa2"}, "end_over_the_start_eV": {"HSE06": 0.64, "HSE06, relaxed": 0.65}, "barrier_eV": {"r²SCAN": 0.9, "HSE06": 0.96, "DD-PBE0": 0.96, "HISS": 1.01, "HSE06, relaxed": 0.97}, "barrier's_range_across_methods": {"eV": 0.11, "percent_of_their_mean": 12}, "zero-point_change_eV": -0.03, "rates": {"100 °C": {"prefactor_THz": 7.8, "log10_of_the_rate_per_second": {"r²SCAN": 0.8, "HSE06": -0.1, "DD-PBE0": -0.1, "HISS": -0.8, "HSE06, relaxed": -0.2}, "range_in_decades": 1.5}, "250 °C": {"prefactor_THz": 7.6, "log10_of_the_rate_per_second": {"r²SCAN": 4.2, "HSE06": 3.6, "DD-PBE0": 3.6, "HISS": 3.1, "HSE06, relaxed": 3.6}, "range_in_decades": 1.1}, "400 °C": {"prefactor_THz": 7.6, "log10_of_the_rate_per_second": {"r²SCAN": 6.1, "HSE06": 5.7, "DD-PBE0": 5.7, "HISS": 5.3, "HSE06, relaxed": 5.6}, "range_in_decades": 0.8}}}]}, {"charge": "0", "start": {"vacant_O_site_in_the_perfect_film": {"its_metals_(and_how_many_O_each_has)": "Ga at 1.82 Å (4 O), Ga at 1.85 Å (5 O), Ga at 1.95 Å (5 O)", "Bader_charge_e": -1.33, "electron's_potential_energy_over_the_mean_at_O_eV": 0.04}, "trapped_electrons": {"of_the_highest_filled_level": "Ga with 3 O has 19% (and gains 0.64 e), Ga with 3 O has 18% (and gains 0.61 e)", "closest_of_those_metals": "Ga–Ga at 2.42 Å, against 3.13 in the perfect film"}}, "search": "13 relaxations at neighbouring places, 13 NEBs and 12 saddles", "ionising": "It can give electrons to the conduction band. In r²SCAN the lowest such way found has its top 1.27 eV over the start. That is only an upper bound, and has no rate, since the band lies well over its true edge at this k-point.", "hops": "None with a converged saddle and its electrons trapped all the way was found within about 3.5 eV, which doesn't show that there is none."}], "note_on_the_runs": "A run of rough relaxations has up to four, with the time of all and the steps of the longest.", "run_times": ["rough r²SCAN relaxations of a search, in our DFT code, 7 runs (179 atoms): 76 to 3,021 s each on 4 vCPUs (AMD EPYC, Intel Xeon).", "rough r²SCAN bands, with their saddles and descents, in our DFT code, 54 runs (179 atoms): 162 to 8,825 s each on 4 vCPUs (AMD EPYC, Intel Xeon).", "r²SCAN saddle search and single point, in our DFT code, 4 runs (179 atoms): 257 to 790 s each on 8 vCPUs (AMD EPYC, Intel Xeon).", "single points in HSE06, DD-PBE0, HISS, with the search for lower states, in our DFT code, 6 runs (179 atoms): 40 to 58 s each on one H100.", "HSE06 saddle search and single point, in our DFT code, 3 runs (179 atoms): 30 to 35 s each on one H100.", "r²SCAN relaxation and single point, in our DFT code, 3 runs (179 atoms): 182 to 443 s each on 8 vCPUs (AMD EPYC, Intel Xeon).", "HSE06 relaxation and single point, in our DFT code, 3 runs (179 atoms): 23 to 28 s each on one H100.", "the whole cell's rough r²SCAN force constants, by finite differences, in our DFT code, 4 runs (179 atoms): 199 to 240 s each on one H100."]}